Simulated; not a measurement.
{"property": "nucleation of a metal on a surface: a small cluster, flat against heaped", "metal": "Rh", "atoms": 2, "substrate": "Ru(0001)", "series": ["Rh clusters on Ru(0001), by the number of atoms", "Clusters of 2 atoms on Ru(0001), by the metal", "Clusters of 2 Rh atoms, by the substrate"], "slab": "The slab was cut from the bulk crystal, and its lowest 32 atoms are held. Its cell has 64 atoms.", "method": "Plane-wave PAW DFT, with a dipole correction, a 3×3 k-mesh and 0.15 eV of Gaussian smearing, from which the energies are extrapolated to none. r²SCAN+rVV10 (cutoff 450 eV) chose the structures. RPBE (420 eV) and PBEsol (420 eV) relaxed those again wherever they give a value, with no wider search. Each of these has its own lattice constant, with r²SCAN+rVV10's c/a. In the DFT code each final energy had a search for lower electronic states with collinear spins, which doesn't try every magnetic order. There is no spin–orbit, zero-point or thermal term, and no vibrations were calculated. The free atom is in each method's lowest state, which needn't be the real atom's.", "search": "The learned potentials PET-MAD-S v1.6.0 and PET-OMat-S v1.0.0 (with D3) relaxed 200 random, grown and altered starts, and any that split or came within 4.3 Å of its periodic image was dropped. r²SCAN+rVV10 at 450 eV on a 2×2 k-mesh shifted off Γ began to relax 7 of their low structures, and went on with 5, of which 5 had the full settings. A potential also chose some of the relaxations' steps, but every structure here ends on DFT's own forces (at most 0.06 eV/Å, or 0.08 in the other relaxed methods).", "definitions": "A cluster is heaped if an atom sits on top of others, or stands over 1.2 Å above one and clearly further from the slab, so an upright one counts. Any other is called flat, and can be tilted, puckered or even three-dimensional. Either may be a saddle. One under which a bond of the slab has parted counts apart, as reacted. Reactions, alloying and defects weren't searched for. But for their difference, the energies are of the lower of flat and heaped, and a positive binding is a gain.", "known_errors": "This method missed our own marks against measurements. In r²SCAN+rVV10, dimers' binding on metals had a median error of 47% (0.09 eV; always guessing the measured median gives 34%), too strong in 6 of 14, with the right sign in 10 of 11 changes over 0.1 eV. Lone atoms' binding, nearly all on metals, had a median error of 26% (0.53 eV; always guessing the measured median gives 15%), too strong in 21 of 26, with the right sign in 48 of 62 changes over 0.1 eV. Whether the flat cluster of six is the lower gave the observed wetting in 50 of 59 pairs, and wrongly said 'wets' in 9 and 'does not wet' in 0, while guessing that metals alone are wetted gets 50. No nitride, silica or passivated face was among these. A search of twice the effort from another seed, on 25 random pairs of this sort, ended over 0.1 eV lower for 8 of 129 structures and as much higher for 1 (by at most 1.2 eV, or 11% of that one's binding against free atoms). It found 6 forms that the first hadn't, and missed 3. With a denser mesh (and a metal one layer thicker) or a wider sheet, the binding per atom of 12 clusters of four against free atoms moved by at most 0.09 eV (2%). Heaped less flat moved by at most 0.11 eV (10% of its mean size), but for one case whose new search missed the lowest heap, by 2.0 eV.", "energies_eV": {"heaped less flat, for the whole cluster (positive if flat is lower)": {"r²SCAN+rVV10": 3.05, "RPBE": 2.64}, "binding per atom, against lone adatoms": {"r²SCAN+rVV10": 0.15, "RPBE": 0.11, "PBEsol": 0.18}, "binding of the last atom, against a lone adatom": {"r²SCAN+rVV10": 0.29, "RPBE": 0.23, "PBEsol": 0.35}, "energy per atom over the bulk metal": {"r²SCAN+rVV10": 0.73, "RPBE": 0.5, "PBEsol": 0.78}, "binding per atom, against free atoms": {"r²SCAN+rVV10": 5.05, "RPBE": 4.49, "PBEsol": 5.89}}, "agreement_on_the_sign": {"heaped less flat, for the whole cluster (positive if flat is lower)": "all 2 methods agree", "binding per atom, against lone adatoms": "all 3 methods agree"}, "changes_of_form": ["In PBEsol the heaped cluster became flat."], "structures_in_r²SCAN+rVV10": {"surface_cell_ang": [[10.79, 0.0], [5.39, 9.34]], "flat": {"shape": "a line", "raised_atoms": 0, "distances_between_neighbours_ang": [2.6], "each_atom's_nearest_in_the_slab_ang": ["Ru 2.42, Ru 2.49, Ru 2.54", "Ru 2.42, Ru 2.49, Ru 2.54"], "heights_over_the_clean_slab's_highest_atom_but_H_ang": [1.9, 1.9], "largest_move_of_a_slab_atom_but_H_ang": 0.15, "bader_charge_e": -0.33, "atoms'_Hirshfeld_moments_muB": [0.0, 0.0], "moment_of_the_cell_muB": 0.0, "work_function_eV": 4.65, "binding_within_the_cluster_lifted_off_and_frozen_eV": 2.02, "binding_of_that_frozen_cluster_to_the_slab_eV": 8.09, "distance_to_its_periodic_image_ang": 8.2, "atoms_from_its_middle_ang": ["Rh 1.30 0.00 0.00", "Rh -1.30 0.00 0.00"], "nearest_slab_atoms_ang": ["Ru 1.36 1.56 -1.84", "Ru -1.36 1.56 -1.84", "Ru 0.00 -0.99 -1.88", "Ru -2.74 -0.94 -1.86", "Ru 2.74 -0.94 -1.86"]}, "heaped": {"shape": "a line", "raised_atoms": 1, "distances_between_neighbours_ang": [2.35], "each_atom's_nearest_in_the_slab_ang": ["Ru 4.42", "Ru 2.43, Ru 2.43, Ru 2.44"], "heights_over_the_clean_slab's_highest_atom_but_H_ang": [4.14, 1.79], "largest_move_of_a_slab_atom_but_H_ang": 0.13, "bader_charge_e": -0.13, "atoms'_Hirshfeld_moments_muB": [2.0, 0.4], "moment_of_the_cell_muB": 3.3, "work_function_eV": 4.33, "binding_within_the_cluster_lifted_off_and_frozen_eV": 2.36, "binding_of_that_frozen_cluster_to_the_slab_eV": 4.69, "distance_to_its_periodic_image_ang": 10.8, "atoms_from_its_middle_ang": ["Rh 0.02 0.00 1.17", "Rh -0.02 0.00 -1.17"], "nearest_slab_atoms_ang": ["Ru 1.44 -0.85 -2.93", "Ru -0.02 1.68 -2.93", "Ru -1.48 -0.85 -2.93"]}}, "lone_adatom": {"binding_against_the_free_atom_eV": {"r²SCAN+rVV10": 4.91, "RPBE": 4.37, "PBEsol": 5.71}, "in_r²SCAN+rVV10": {"each_atom's_nearest_in_the_slab_ang": ["Ru 2.43, Ru 2.43, Ru 2.43"], "heights_over_the_clean_slab's_highest_atom_but_H_ang": [1.79], "largest_move_of_a_slab_atom_but_H_ang": 0.15, "bader_charge_e": -0.18, "atoms'_Hirshfeld_moments_muB": [0.0], "moment_of_the_cell_muB": 0.0, "work_function_eV": 4.79}}, "free_atom's_unpaired_electrons": {"r²SCAN+rVV10": 3.0, "RPBE": 3.0, "PBEsol": 3.0}, "bulk_metal_cohesive_energy_eV": {"r²SCAN+rVV10": 5.79, "RPBE": 4.99, "PBEsol": 6.68}, "clean_slab_in_r²SCAN+rVV10": {"work_function_eV": 5.15}, "run_times": ["search for a cluster's structures on the learned potential PET-MAD-S v1.6.0, 2 runs (65 to 66 atoms): 115 to 228 s each on 8 vCPUs (Intel Xeon).", "search for a cluster's structures on the learned potential PET-OMat-S v1.0.0, 2 runs (65 to 66 atoms): 60 to 169 s each on 8 vCPUs (AMD EPYC, Intel Xeon).", "r²SCAN+rVV10 points of a first look at a cluster (first steps chosen on PET-MAD-S v1.6.0, corrected to them), in the DFT code, 6 runs (65 to 66 atoms): 237 to 556 s each on 8 vCPUs (AMD EPYC).", "r²SCAN+rVV10 points of a first look at a cluster (first steps chosen on PET-OMat-S v1.0.0, corrected to them), in the DFT code, 6 runs (65 to 66 atoms): 248 to 838 s each on 8 vCPUs (AMD EPYC).", "r²SCAN+rVV10 points that relax a cluster (first steps chosen on PET-OMat-S v1.0.0, corrected to them), in the DFT code, 2 runs (66 atoms): 3,164 to 3,448 s each on 8 vCPUs (AMD EPYC).", "r²SCAN+rVV10 points that relax a cluster, with the search for lower states (first steps chosen on PET-OMat-S v1.0.0, corrected to them), in the DFT code, 4 runs (66 atoms): 818 to 3,992 s each on 16 vCPUs (AMD EPYC, Intel Xeon).", "r²SCAN+rVV10 points that relax a cluster, with the search for lower states (first steps chosen on PET-MAD-S v1.6.0, corrected to them), in the DFT code, 2 runs (65 to 66 atoms): 1,608 to 2,565 s each on 16 vCPUs (AMD EPYC).", "RPBE points that relax a cluster, with the search for lower states (first steps chosen on PET-OMat-S v1.0.0, corrected to them), in the DFT code, 2 runs (66 atoms): 223 to 1,807 s each on 16 vCPUs (AMD EPYC, Intel Xeon).", "PBEsol points that relax a cluster, with the search for lower states (first steps chosen on PET-OMat-S v1.0.0, corrected to them), in the DFT code, 2 runs (66 atoms): 253 to 1,233 s each on 16 vCPUs (AMD EPYC).", "r²SCAN+rVV10 single points of a cluster lifted off its slab, with the search for lower states, in the DFT code, 2 runs (2 atoms): 158 to 200 s each on 8 vCPUs (AMD EPYC).", "PBEsol points that relax a cluster, with the search for lower states, in the DFT code (66 atoms): 679 s on 16 vCPUs (Intel Xeon).", "r²SCAN+rVV10 relaxation of a bulk metal in the DFT code, 2 runs (1 to 2 atoms): 9 to 12 s each on 8 vCPUs (AMD EPYC).", "r²SCAN+rVV10 relaxation of a clean slab (64 atoms): 989 s on 16 vCPUs (AMD EPYC).", "test of whether clusters break a slab's bonds, on the learned potential PET-MAD-S v1.6.0 (68 atoms): 86 s on 4 vCPUs (Intel Xeon).", "test of whether clusters break a slab's bonds, on the learned potential PET-OMat-S v1.0.0 (68 atoms): 52 s on 4 vCPUs (Intel Xeon).", "RPBE relaxation of a bulk metal in the DFT code, 2 runs (1 to 2 atoms): 8 s each on 8 vCPUs (AMD EPYC).", "RPBE relaxation of a clean slab, 2 runs (64 atoms): 16 to 204 s each on 16 vCPUs (AMD EPYC).", "RPBE points that relax a cluster, with the search for lower states (first steps chosen on PET-MAD-S v1.6.0, corrected to them), in the DFT code (65 atoms): 345 s on 16 vCPUs (AMD EPYC).", "PBEsol relaxation of a bulk metal in the DFT code, 2 runs (1 to 2 atoms): 8 s each on 8 vCPUs (AMD EPYC).", "PBEsol relaxation of a clean slab, 2 runs (64 atoms): 16 to 181 s each on 16 vCPUs (AMD EPYC).", "PBEsol points that relax a cluster, with the search for lower states (first steps chosen on PET-MAD-S v1.6.0, corrected to them), in the DFT code (65 atoms): 284 s on 16 vCPUs (AMD EPYC).", "r²SCAN+rVV10 single point of a clean slab, with the search for lower states, in the DFT code (64 atoms): 909 s on 16 vCPUs (AMD EPYC).", "r²SCAN+rVV10 states of a free atom in the DFT code (1 atoms): 35 s on 8 vCPUs (AMD EPYC).", "RPBE single point of a clean slab, with the search for lower states, in the DFT code (64 atoms): 220 s on 16 vCPUs (AMD EPYC).", "RPBE states of a free atom in the DFT code (1 atoms): 13 s on 8 vCPUs (AMD EPYC).", "PBEsol single point of a clean slab, with the search for lower states, in the DFT code (64 atoms): 203 s on 16 vCPUs (AMD EPYC).", "PBEsol states of a free atom in the DFT code (1 atoms): 15 s on 8 vCPUs (AMD EPYC)."]}